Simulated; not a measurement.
{"series": "Adsorption of SiCl4 on bare oxides", "what_changes": "the oxide", "about": "These values are gathered from the members' own records, and the series may have further members that aren't given here. A pair of members is compared in the methods that have both. The methods disagree on it if two put it in opposite orders, each by more than any stated margin, and it's otherwise too close to tell if one is within that margin. Signs are counted likewise. A percentage is null where the mean size is within the margin. Agreement between methods doesn't show that they're right.", "quantities": [{"quantity": "adsorption energy, in eV", "methods_and_checks": ["Plane-wave PAW DFT, with one adsorbate in a periodic slab's cell. A learned potential proposed the poses, r²SCAN+rVV10 relaxed the best, and the other functionals took its lowest structure, which they relaxed again on metals and left as it was elsewhere, so another form may be lower in them. Each value is for the lowest structure found in which the adsorbate stays whole, counted from the clean slab and the free adsorbate, and is negative for binding. A member that reacted in every start, or in effect in its lowest structure, is missing. Reactions weren't searched for and no barrier was calculated, so a member with no remark on a lower product may be only metastable too. Members can also differ in their cell, as each one's coverage shows, and unlike surfaces in their slab's thickness and in how fully they're ended."], "members": [{"member": "bare MgO(100)", "note": "0.7 per nm²; Si bonded to the surface's O at 1.65 Å, with 1 Mg–O bond of the slab opened; its class is unchecked against measurements", "r²SCAN+rVV10": -1.56, "rev-vdW-DF2": -1.27, "RPBE-D3": -1.39, "HSE06-D3": -2.01, "ωB97M-V": -1.61}, {"member": "bare α-Al₂O₃(0001)", "note": "0.7 per nm²; Cl bonded to the surface's Al at 2.48 Å; the search also met a lower product of a reaction, at -2.23 eV in r²SCAN+rVV10; its class is unchecked against measurements", "r²SCAN+rVV10": -0.71, "rev-vdW-DF2": -0.61, "RPBE-D3": -0.64, "HSE06-D3": -0.9, "ωB97M-V": -0.74}, {"member": "bare α-quartz SiO₂(0001), closed by siloxane bridges", "note": "0.7 per nm²; no bond to the surface; its class is unchecked against measurements", "r²SCAN+rVV10": -0.34, "rev-vdW-DF2": -0.3, "RPBE-D3": -0.36, "HSE06-D3": -0.46, "ωB97M-V": -0.38}, {"member": "bare anatase TiO₂(101)", "note": "0.9 per nm²; Cl partly bonded to the surface's Ti at 3.03 Å; the search also met a lower product of a reaction, at -1.64 eV in r²SCAN+rVV10; its class is unchecked against measurements", "r²SCAN+rVV10": -0.66, "rev-vdW-DF2": -0.51, "RPBE-D3": -0.52, "HSE06-D3": -0.81, "ωB97M-V": -0.71}, {"member": "bare NiO(100)", "note": "0.7 per nm²; Si bonded to the surface's O at 1.65 Å; its class is unchecked against measurements", "r²SCAN+rVV10": -1.87, "rev-vdW-DF2": -1.63, "RPBE-D3": -1.36, "HSE06-D3": -1.96}, {"member": "bare Cu₂O(111)", "note": "0.8 per nm²; Si bonded to the surface's O at 1.62 Å, with 1 Cu–O bond of the slab opened; counted from a metastable form of the clean slab; its class is unchecked against measurements; its own record has a doubt. ", "r²SCAN+rVV10": -1.05, "rev-vdW-DF2": -0.87, "RPBE-D3": -0.98, "HSE06-D3": -0.79, "ωB97M-V": -0.27}, {"member": "bare wurtzite ZnO(10-10)", "note": "0.7 per nm²; Cl partly bonded to the surface's Zn at 2.69 Å; the search also met a lower product of a reaction, at -2.75 eV in r²SCAN+rVV10; its class is unchecked against measurements", "r²SCAN+rVV10": -0.72, "rev-vdW-DF2": -0.54, "RPBE-D3": -0.52, "HSE06-D3": -0.78, "ωB97M-V": -0.7}, {"member": "bare β-Ga₂O₃(010)", "note": "0.7 per nm²; Si bonded to the surface's O at 1.80 Å; counted from a metastable form of the clean slab; the search also met a lower product of a reaction, at -5.22 eV in r²SCAN+rVV10; its class is unchecked against measurements", "r²SCAN+rVV10": -2.14, "rev-vdW-DF2": -1.81, "RPBE-D3": -1.36, "HSE06-D3": -2.28, "ωB97M-V": -2.26}, {"member": "bare bixbyite Y₂O₃(111)", "note": "0.5 per nm²; Cl bonded to the surface's Y at 3.07 Å; the search also met a lower product of a reaction, at -4.10 eV in r²SCAN+rVV10; its class is unchecked against measurements", "r²SCAN+rVV10": -0.77, "rev-vdW-DF2": -0.64, "RPBE-D3": -0.56, "HSE06-D3": -0.96, "ωB97M-V": -0.81}, {"member": "bare monoclinic ZrO₂(-111)", "note": "0.8 per nm²; Si bonded to the surface's O at 1.68 Å; the search also met a lower product of a reaction, at -2.92 eV in r²SCAN+rVV10; its class is unchecked against measurements", "r²SCAN+rVV10": -1.73, "rev-vdW-DF2": -1.43, "RPBE-D3": -1.14, "HSE06-D3": -2.04, "ωB97M-V": -1.87}, {"member": "bare α-MoO₃(010)", "note": "0.8 per nm²; no bond to the surface; its class is unchecked against measurements", "r²SCAN+rVV10": -0.34, "rev-vdW-DF2": -0.26, "RPBE-D3": -0.31, "HSE06-D3": -0.42, "ωB97M-V": -0.36}, {"member": "bare bixbyite In₂O₃(111)", "note": "0.6 per nm²; Cl partly bonded to the surface's In at 3.10 Å; the search also met a lower product of a reaction, at -3.28 eV in r²SCAN+rVV10; its class is unchecked against measurements", "r²SCAN+rVV10": -0.73, "rev-vdW-DF2": -0.53, "RPBE-D3": -0.54, "HSE06-D3": -0.84, "ωB97M-V": -0.77}, {"member": "bare rutile SnO₂(110)", "note": "0.8 per nm²; Cl partly bonded to the surface's Sn at 2.91 Å; the search also met a lower product of a reaction, at -2.90 eV in r²SCAN+rVV10; its class is unchecked against measurements", "r²SCAN+rVV10": -0.92, "rev-vdW-DF2": -0.7, "RPBE-D3": -0.58, "HSE06-D3": -1.03, "ωB97M-V": -1.01}, {"member": "bare hexagonal La₂O₃(0001)", "note": "0.8 per nm²; Si bonded to the surface's O at 1.68 Å; the search also met a lower product of a reaction, at -2.82 eV in r²SCAN+rVV10; its class is unchecked against measurements", "r²SCAN+rVV10": -1.75, "rev-vdW-DF2": -1.45, "RPBE-D3": -1.15, "HSE06-D3": -2.22, "ωB97M-V": -1.76}, {"member": "bare monoclinic HfO₂(-111)", "note": "0.8 per nm²; Cl bonded to the surface's Hf at 2.66 Å; the search also met a lower product of a reaction, at -2.96 eV in r²SCAN+rVV10; its class is unchecked against measurements", "r²SCAN+rVV10": -1.8, "rev-vdW-DF2": -1.46, "RPBE-D3": -1.17, "HSE06-D3": -2.06, "ωB97M-V": -1.92}, {"member": "bare monoclinic WO₃(001)", "note": "0.9 per nm²; Cl partly bonded to the surface's W at 3.09 Å; its class is unchecked against measurements", "r²SCAN+rVV10": -0.55, "rev-vdW-DF2": -0.41, "RPBE-D3": -0.44, "HSE06-D3": -0.67, "ωB97M-V": -0.57}], "agreement": {"margin": 0.05, "all methods": {"on_each_member's_sign": {"agree": 16, "disagree": 0}, "on_each_pair's_order": {"agree": 85, "disagree": 19, "too_close_to_tell": 16}}, "rev-vdW-DF2 against r²SCAN+rVV10": {"on_each_member's_sign": {"agree": 16, "disagree": 0}, "on_each_pair's_order": {"agree": 107, "disagree": 0, "too_close_to_tell": 13}, "mean_difference": 0.201, "mean_absolute_difference_as_percent_of_the_mean_size": 18.3, "mean_absolute_difference_in_changes_between_members_as_percent_of_their_mean_size": 15.8}, "RPBE-D3 against r²SCAN+rVV10": {"on_each_member's_sign": {"agree": 16, "disagree": 0}, "on_each_pair's_order": {"agree": 97, "disagree": 5, "too_close_to_tell": 18}, "mean_difference": 0.289, "mean_absolute_difference_as_percent_of_the_mean_size": 26.4, "mean_absolute_difference_in_changes_between_members_as_percent_of_their_mean_size": 41.3}, "HSE06-D3 against r²SCAN+rVV10": {"on_each_member's_sign": {"agree": 16, "disagree": 0}, "on_each_pair's_order": {"agree": 96, "disagree": 6, "too_close_to_tell": 18}, "mean_difference": -0.162, "mean_absolute_difference_as_percent_of_the_mean_size": 17.6, "mean_absolute_difference_in_changes_between_members_as_percent_of_their_mean_size": 25.5}, "ωB97M-V against r²SCAN+rVV10": {"on_each_member's_sign": {"agree": 15, "disagree": 0}, "on_each_pair's_order": {"agree": 85, "disagree": 9, "too_close_to_tell": 11}, "mean_difference": 0.002, "mean_absolute_difference_as_percent_of_the_mean_size": 10.0, "mean_absolute_difference_in_changes_between_members_as_percent_of_their_mean_size": 23.5}}}]}